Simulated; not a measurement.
{"film": "amorphous InGaZnO₄", "defect": "one F in place of an O", "series": "F atoms in place of O in amorphous InGaZnO₄, from site to site", "method": "Plane-wave PAW DFT in our DFT code, at the one k-point (¼, ¼, ¼) and at the film's own fixed lattice. r²SCAN found the structures, with the middle of a smooth cutoff at 330 eV in the searches and then at 540 eV. HSE06, DD-PBE0 and HISS are single points at those structures, at 510 eV. DD-PBE0 has 1/ε∞ = 0.276 of exact exchange, by the film's calculated ε∞, and HISS is a double range-separated hybrid. An even number of electrons was relaxed without spin, and then tested for a lower magnetic state in r²SCAN, but not in the hybrids. \"HSE06, relaxed\" is no single point, but has each structure converged again in HSE06. At each charge DFT relaxed starting structures about the site. Where a first round of those gave a form of the wanted sort, with an even number of electrons, a learned potential proposed more. The lowest form of that sort was taken, which needn't be the lowest in the cell. Where hops were searched, it then settled, step by step, into any lower minimum that it reaches with its charge kept, either over less than 0.2 eV or, if that minimum is no hop away, by a way no higher than its lowest hop. The film wasn't annealed about it. At +1 it's the ion F⁻ at the chosen O's site, or within 2.5 Å of it. At −1, r²SCAN searched for a form that traps two further electrons on metals, of which one lies within 4.2 Å of that site or of the ion. Where there is none, or the level (+1/−1) lies over the conduction edge, it's a shallow donor as far as this search shows, and any such trap is at most metastable. Its starts had the ion at or beside its site, so that form and level are for an ion that has had no time to diffuse away. Parting into a neutral vacancy and a distant ion is often lower, and is estimated apart, where both were calculated. That adds the vacancy's formation energy to that of the added ion that is its cell's lowest in r²SCAN, with no interaction or barrier. Charge 0 wasn't searched, since all three traps of one electron that we tested gave it to the band in a larger cell. A hop moves the defect by over 1.5 Å, or changes which anions are bonded to each other. It keeps its charge all the way, and in r²SCAN has a barrier back of at least 0.15 eV. Ways on which the charge leaves for a band weren't aimed at, and don't count. A move of under 2.5 Å counts only if the ion both loses a metal and gains one. Changing places with an O was hardly searched. A hop may only cross the void that it's in, and leaving that can take several times as much, so the lowest doesn't show how mobile it is. Its hops were aimed at places between the film's atoms. Most leave its own site vacant, though an O may move in. Those by way of a second vacancy, which may be far lower, weren't searched. A hop's barrier is r²SCAN's highest saddle over the start, with no zero-point energy or correction for images. Where it has several, those within 0.1 eV of that one were tested too, and some lower ones, as where its prefactor is large. Its rate adds the waiting time over any of them that lengthens the wait by a quarter or more in some method. An untested one may still be the slowest. A rate is along that one way, and counts no time in any minimum but the start. A hop's end may fall further. A single hop may be undone, so these aren't the activation energies of diffusion. Climbing-image nudged elastic bands (NEBs) ran towards the likeliest neighbouring minima. A saddle was sought at each hump, and any that converged was relaxed down both sides, until saddles, or NEBs with no hump, joined the two ends, or a few rounds had run. The lowest hops found are given, with each sort of end in turn. Rates are from harmonic transition-state theory with quantum modes and no thermal expansion, times Skodje and Truhlar's tunnelling factor for a parabolic barrier. A prefactor is one saddle's rate divided by exp(−barrier/kT), so it includes the zero-point energy, which the barrier leaves out. Every method's rate has r²SCAN's prefactor, in which any other mode within 15 cm⁻¹ of zero counts as 15. The modes are the whole cell's, at the lower cutoff. Structures and charges are r²SCAN's. A way that was still unjoined after a few rounds of NEBs was dropped, unless those put it under every joined hop, in which case more were run. In, Ga and Zn count as bonded to O, F or N within 2.65, 2.35 and 2.5 Å, and to Cl within 0.35 more. Two anions are bonded within 2.1 Å, or 2.3 with Cl. A metal's count of O leaves out an added O₂. Its bond to O is broken or made if it passes that length by 0.15 Å on both sides.", "film's_making": "The film is modelled by 8 cubic, periodic and stoichiometric cells of 168 atoms, with no surface and no hydrogen of their own. A learned potential cooled each from a melt, at 10 K/ps from 1,900 to 700 K, at no pressure. r²SCAN relaxed the cells to zero pressure, though a cube keeps a shear stress of about 1 GPa, and aged them: it put a vacancy (neutral, and +2) or a proton at each O, or a hydride beside each metal atom, relaxed, undid that and relaxed again, and kept any form that was over 0.04 eV lower with no O–O or metal–metal bond. A wider search can still find lower ones. A sputtered or ALD film isn't made so, and its structure may differ.", "known_errors": "At 14 sites of seven such defects in two compositions, r²SCAN's search was repeated with about twice the starts and paths. Two, of F and Cl in an O's place, found lower starts and hadn't ended. Of the others' 14 lowest barriers, eight stayed within 0.05 eV, and six fell, by 3 to 23%, so a lower hop is often missed. Converged again in cells four times as large, in r²SCAN at the lower cutoff, 13 barriers moved by 0.06 eV (root mean square; 4% of their mean), and one of them by about 20%. Another, which moves 26 atoms, didn't converge there. At the same structures, 94 r²SCAN barriers, none of them O₂'s, differed in VASP by 0.05 eV (root mean square; 4% of their mean), and the oxide ion's by 9%. Against the RPA at the same structures, 131 barriers of F, Cl, N₂ and the oxide ion differed by 8% in r²SCAN, 4% in HSE06, 5% in DD-PBE0 and 14% in HISS (root mean squares, over their mean of 1.3 eV). These defects' prefactors weren't tested, and nor was the harmonic approximation.", "lab_check": "We know of no measured barrier or rate that is surely this defect's, so these values are unchecked.", "cell": {"atoms": "In24 Ga24 Zn24 O96", "side_Å": 12.93, "film's_density_g/cm³": 5.84}, "site": "cell 2, site 136 (GaZn2), an O that was chosen at random, apart from its cell's others", "charges": [{"charge": "+1", "start": {"it_is": "a fluoride ion", "its_anions": [{"atom": "F", "its_metals_(and_how_many_O_each_has)": "Zn at 1.93 Å (4 O), Zn at 2.06 Å (3 O)", "Bader_charge_e": -0.78}]}, "search": "36 relaxations at neighbouring places, 15 NEBs and 14 saddles, some of which may be the same", "hops": [{"hop": "F shifts within its site", "its_move_Å": 1.58, "its_metals": {"kept": "Zn", "lost": "Zn", "gained": "Zn"}, "from_its_site_at_the_start_and_the_end_Å": [1.4, 0.6], "an_O_ends_within_1_Å_of_where_it_was": false, "saddles_on_the_way": 1, "film's_change": {"furthest_move": "F by 1.58 Å", "move_over_0.5_Å": "1 F and 1 Zn"}, "saddle": {"its_unstable_mode_moves_most": "F", "its_anions": [{"atom": "F", "its_metals_(and_how_many_O_each_has)": "Zn at 1.85 Å (4 O)", "Bader_charge_e": -0.78}], "atoms_within_3.5_Å_of_the_moving_F_xyz": "F 0.00 0.00 0.00; Zn 0.67 -1.72 0.04; Zn -2.87 0.28 0.43; O 0.18 2.61 1.38; Ga 1.85 1.88 1.66; O 2.63 0.21 1.72; O 0.86 -2.38 2.02; Zn 2.43 1.51 -1.55; O -0.92 -3.05 -0.67; O -2.32 0.71 2.18; O 1.30 -2.16 -2.10; Zn -0.87 1.71 2.82", "imaginary_wavenumber_cm⁻¹": 99}, "end": {"it_is": "a fluoride ion", "its_anions": [{"atom": "F", "its_metals_(and_how_many_O_each_has)": "Zn at 1.91 Å (4 O), Zn at 2.04 Å (3 O)", "Bader_charge_e": -0.78}]}, "end_over_the_start_eV": {"r²SCAN": 0.11, "HSE06": 0.08, "DD-PBE0": 0.09, "HISS": 0.11, "HSE06, relaxed": 0.07}, "barrier_eV": {"r²SCAN": 0.33, "HSE06": 0.28, "DD-PBE0": 0.29, "HISS": 0.3, "HSE06, relaxed": 0.28}, "barrier's_range_across_methods": {"eV": 0.05, "percent_of_their_mean": 15}, "zero-point_change_eV": -0.02, "rates": {"100 °C": {"prefactor_THz": 23.0, "log10_of_the_rate_per_second": {"r²SCAN": 9.0, "HSE06": 9.6, "DD-PBE0": 9.4, "HISS": 9.3, "HSE06, relaxed": 9.6}, "range_in_decades": 0.6}, "250 °C": {"prefactor_THz": 23.0, "log10_of_the_rate_per_second": {"r²SCAN": 10.2, "HSE06": 10.7, "DD-PBE0": 10.6, "HISS": 10.4, "HSE06, relaxed": 10.7}, "range_in_decades": 0.4}, "400 °C": {"prefactor_THz": 24.0, "log10_of_the_rate_per_second": {"r²SCAN": 10.9, "HSE06": 11.3, "DD-PBE0": 11.2, "HISS": 11.1, "HSE06, relaxed": 11.3}, "range_in_decades": 0.3}}}], "barriers_of_the_other_hops_that_were_found,_in_r²SCAN_at_the_lower_cutoff_eV": [2.52, 3.13], "notes": ["While its hops were searched, it settled 0.61 eV under the first search's lowest form, in r²SCAN, and they start from there."]}], "note_on_the_runs": "A run of rough relaxations has up to four, with the time of all and the steps of the longest.", "run_times": ["rough r²SCAN relaxations of a search, in our DFT code, 10 runs (168 atoms): 857 to 3,077 s each on 4 vCPUs (AMD EPYC, Intel Xeon).", "rough r²SCAN bands, with their saddles and descents, in our DFT code, 15 runs (168 atoms): 395 to 4,742 s each on 4 vCPUs (AMD EPYC, Intel Xeon).", "r²SCAN saddle search and single point, in our DFT code (168 atoms): 294 s on 8 vCPUs (AMD EPYC).", "single points in HSE06, DD-PBE0, HISS, with the search for lower states, in our DFT code, 2 runs (168 atoms): 45 to 54 s each on one H100.", "HSE06 saddle search and single point, in our DFT code (168 atoms): 33 s on one H100.", "r²SCAN relaxation and single point, in our DFT code (168 atoms): 236 s on 8 vCPUs (AMD EPYC).", "HSE06 relaxation and single point, in our DFT code (168 atoms): 31 s on one H100.", "the whole cell's rough r²SCAN force constants, by finite differences, in our DFT code, 2 runs (168 atoms): 232 to 245 s each on one H100."]}